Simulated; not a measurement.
{"formula": "La3Rh8Au", "space_group": "R-3m", "property": "Bader charges", "method": {"name": "r²SCAN, with Bader's analysis of the density", "program": "our DFT code", "known_error": "In our tests on over 100 crystals, our DFT code's and VASP's mean charges of an element differed by 0.01 e in the median, and by about 0.3 e at most, in perchlorates, where our DFT code's match a calculation with all the electrons."}, "notes": ["Sites are numbered by element in the order of the structure's list, and are given only where an element's atoms differ by 0.05 e or more.", "A Bader charge is not an oxidation state: in a salt it's usually smaller, and in an alloy it also counts how the atoms share the space.", "Our own script averages the atoms' charges, and gives any maximum of the density on a bond between two like atoms of a non-metal or metalloid to those atoms.", "Electrons between the atoms, as in an electride, count as an atom's unless the density has a maximum there.", "The values leave out spin–orbit coupling."], "structure": {"cell": {"a": 5.364, "c": 26.661}, "sites": [["La", "3a", 0, 0, 0], ["La", "6c", 0, 0, 0.1349], ["Rh", "6c", 0, 0, 0.3324], ["Rh", "18h", 0.1659, 0.8341, 0.2535], ["Au", "3b", 0, 0, 0.5]], "relaxed_in": "r²SCAN", "starting_structure": "a guess, made by putting other elements into another crystal's structure, and relaxing or resizing it with learned potentials"}, "values": {"mean_charges_e": {"La": 1.49, "Rh": -0.45, "Au": -0.82}, "charges_of_unlike_sites_e": {"La1": 1.58, "La2": 1.44, "Rh1": -0.31, "Rh2": -0.5}, "mean_basin_volumes_Å3": {"La": 20.1, "Rh": 17.5, "Au": 21.1}}, "ground_state": {"method": "r²SCAN", "program": "our DFT code", "energy_above_hull_meV_per_atom": 0, "magnetic_order": "none"}, "run_times": {"this_property": ["Our DFT code, r²SCAN single point with Bader charges (12 atoms, 500 k-points): 37 s on 4 vCPUs (Intel Xeon)."]}}